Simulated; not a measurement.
{"series": "Adsorption of SiH3(NiPr2) on bixbyite In₂O₃(111)", "what_changes": "how the surface is ended", "about": "These values are gathered from the members' own records, and the series may have further members that aren't given here. A pair of members is compared in the methods that have both. The methods disagree on it if two put it in opposite orders, each by more than any stated margin, and it's otherwise too close to tell if one is within that margin. Signs are counted likewise. A percentage is null where the mean size is within the margin. Agreement between methods doesn't show that they're right.", "quantities": [{"quantity": "adsorption energy, in eV", "methods_and_checks": ["Plane-wave PAW DFT, with one adsorbate in a periodic slab's cell. A learned potential proposed the poses, r²SCAN+rVV10 relaxed the best, and the other functionals took its lowest structure, which they relaxed again on metals and left as it was elsewhere, so another form may be lower in them. Each value is for the lowest structure found in which the adsorbate stays whole, counted from the clean slab and the free adsorbate, and is negative for binding. A member that reacted in every start, or in effect in its lowest structure, is missing. Reactions weren't searched for and no barrier was calculated, so a member with no remark on a lower product may be only metastable too. Members can also differ in their cell, as each one's coverage shows, and unlike surfaces in their slab's thickness and in how fully they're ended."], "members": [{"member": "bare bixbyite In₂O₃(111)", "note": "0.6 per nm²; Si bonded to the surface's O at 1.72 Å; the search also met a lower product of a reaction, at -3.13 eV in r²SCAN+rVV10; that product may have a partly filled band, so its energy may depend more than usual on the coverage; its class is unchecked against measurements; its own record has a doubt", "r²SCAN+rVV10": -1.28, "rev-vdW-DF2": -0.84, "RPBE-D3": -0.69, "HSE06-D3": -1.38, "ωB97M-V": -1.23}, {"member": "fluorinated bixbyite In₂O₃(111), with 3.4 bridging F per nm²", "note": "0.6 per nm²; Si bonded to the surface's F at 1.94 Å, with 1 In–F bond of the slab opened; the search also met a lower product of a reaction, at -2.23 eV in r²SCAN+rVV10; that product may have a partly filled band, so its energy may depend more than usual on the coverage; its class is unchecked against measurements; its own record has a doubt", "r²SCAN+rVV10": -1.14, "rev-vdW-DF2": -0.79, "RPBE-D3": -0.67, "HSE06-D3": -1.22, "ωB97M-V": -1.1}, {"member": "hydroxylated bixbyite In₂O₃(111), with 3.4 bridging OH per nm²", "note": "0.6 per nm²; Si bonded to the surface's O at 1.77 Å, with 1 In–O bond of the slab opened; the search also met a lower product of a reaction, at -2.01 eV in r²SCAN+rVV10; that product may have a partly filled band, so its energy may depend more than usual on the coverage; its class is unchecked against measurements; its own record has a doubt", "r²SCAN+rVV10": -1.1, "rev-vdW-DF2": -0.75, "RPBE-D3": -0.67, "HSE06-D3": -1.26, "ωB97M-V": -0.99}], "agreement": {"margin": 0.05, "all methods": {"on_each_member's_sign": {"agree": 3, "disagree": 0}, "on_each_pair's_order": {"agree": 0, "disagree": 0, "too_close_to_tell": 3}}, "rev-vdW-DF2 against r²SCAN+rVV10": {"on_each_member's_sign": {"agree": 3, "disagree": 0}, "on_each_pair's_order": {"agree": 1, "disagree": 0, "too_close_to_tell": 2}, "mean_difference": 0.38, "mean_absolute_difference_as_percent_of_the_mean_size": 32.4, "mean_absolute_difference_in_changes_between_members_as_percent_of_their_mean_size": 50.0}, "RPBE-D3 against r²SCAN+rVV10": {"on_each_member's_sign": {"agree": 3, "disagree": 0}, "on_each_pair's_order": {"agree": 0, "disagree": 0, "too_close_to_tell": 3}, "mean_difference": 0.497, "mean_absolute_difference_as_percent_of_the_mean_size": 42.3, "mean_absolute_difference_in_changes_between_members_as_percent_of_their_mean_size": 88.9}, "HSE06-D3 against r²SCAN+rVV10": {"on_each_member's_sign": {"agree": 3, "disagree": 0}, "on_each_pair's_order": {"agree": 2, "disagree": 0, "too_close_to_tell": 1}, "mean_difference": -0.113, "mean_absolute_difference_as_percent_of_the_mean_size": 9.7, "mean_absolute_difference_in_changes_between_members_as_percent_of_their_mean_size": 44.4}, "ωB97M-V against r²SCAN+rVV10": {"on_each_member's_sign": {"agree": 3, "disagree": 0}, "on_each_pair's_order": {"agree": 2, "disagree": 0, "too_close_to_tell": 1}, "mean_difference": 0.0667, "mean_absolute_difference_as_percent_of_the_mean_size": 5.7, "mean_absolute_difference_in_changes_between_members_as_percent_of_their_mean_size": 38.9}}}]}